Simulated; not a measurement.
{"series": "OH replaced by X (7.0 per nm², or 3/2 for each (1×1) cell of the unreconstructed face), on hydroxylated rutile SnO₂(110), with 4.7 terminal OH and 4.7 bridging OH per nm²", "what_changes": "the halogen X", "about": "These values are gathered from the members' own records, and the series may have further members that aren't given here. A pair of members is compared in the methods that have both. The methods disagree on it if two put it in opposite orders, each by more than any stated margin, and it's otherwise too close to tell if one is within that margin. Signs are counted likewise. A percentage is null where the mean size is within the margin. Agreement between methods doesn't show that they're right.", "quantities": [{"quantity": "the mean energy of OH(surface) + HX(g) → X(surface) + H₂O(g), in eV", "methods_and_checks": ["r²SCAN+rVV10, on the lowest structures that a search on learned potentials and DFT's relaxations found. A mean or a change counts from the starting surface. RPBE, rev-vdW-DF2 and HSE06 are single points on the r²SCAN+rVV10 structures and lattice, and of those only rev-vdW-DF2 has dispersion. The cell keeps the untreated lattice, so a modified layer can be strained. Energies have no zero-point, thermal or spin–orbit terms, and none is a barrier. These values haven't been checked against measurements."], "members": [{"member": "F", "note": "The added atoms lie on the surface, and break none of its back bonds.", "r²SCAN+rVV10": -0.09, "RPBE": -0.19, "rev-vdW-DF2": -0.05, "HSE06": -0.11}, {"member": "Cl", "note": "The added atoms lie on the surface, and break none of its back bonds.", "r²SCAN+rVV10": -0.12, "RPBE": -0.03, "rev-vdW-DF2": -0.11, "HSE06": -0.11}, {"member": "Br", "note": "The added atoms lie on the surface, and break none of its back bonds. Its own record lists a doubt.", "r²SCAN+rVV10": -0.14, "RPBE": 0.01, "rev-vdW-DF2": -0.14, "HSE06": -0.11}], "agreement": {"margin": 0.03, "all methods": {"on_each_member's_sign": {"agree": 1, "disagree": 0, "too_close_to_tell": 2}, "on_each_pair's_order": {"agree": 0, "disagree": 2, "too_close_to_tell": 1}}, "RPBE against r²SCAN+rVV10": {"on_each_member's_sign": {"agree": 1, "disagree": 0, "too_close_to_tell": 2}, "on_each_pair's_order": {"agree": 0, "disagree": 1, "too_close_to_tell": 2}, "mean_difference": 0.0467, "mean_absolute_difference_as_percent_of_the_mean_size": 97.1, "mean_absolute_difference_in_changes_between_members_as_percent_of_their_mean_size": 500.0}, "rev-vdW-DF2 against r²SCAN+rVV10": {"on_each_member's_sign": {"agree": 3, "disagree": 0}, "on_each_pair's_order": {"agree": 1, "disagree": 0, "too_close_to_tell": 2}, "mean_difference": 0.0167, "mean_absolute_difference_as_percent_of_the_mean_size": 14.3, "mean_absolute_difference_in_changes_between_members_as_percent_of_their_mean_size": 80.0}, "HSE06 against r²SCAN+rVV10": {"on_each_member's_sign": {"agree": 3, "disagree": 0}, "on_each_pair's_order": {"agree": 0, "disagree": 0, "too_close_to_tell": 3}, "mean_difference": 0.00667, "mean_absolute_difference_as_percent_of_the_mean_size": 17.1, "mean_absolute_difference_in_changes_between_members_as_percent_of_their_mean_size": 100.0}}}, {"quantity": "the rise of the vacuum level over the slab's inside, in eV", "methods_and_checks": ["r²SCAN+rVV10, on the lowest structures that a search on learned potentials and DFT's relaxations found. A mean or a change counts from the starting surface. RPBE, rev-vdW-DF2 and HSE06 are single points on the r²SCAN+rVV10 structures and lattice, and of those only rev-vdW-DF2 has dispersion. The cell keeps the untreated lattice, so a modified layer can be strained. Energies have no zero-point, thermal or spin–orbit terms, and none is a barrier. These values haven't been checked against measurements."], "members": [{"member": "F", "r²SCAN+rVV10": 1.77, "RPBE": 1.72, "rev-vdW-DF2": 1.74, "HSE06": 1.82}, {"member": "Cl", "r²SCAN+rVV10": 1.1, "RPBE": 1.08, "rev-vdW-DF2": 1.02, "HSE06": 1.09}, {"member": "Br", "note": "Its own record lists a doubt.", "r²SCAN+rVV10": 0.74, "RPBE": 0.32, "rev-vdW-DF2": 0.12, "HSE06": 0.74}], "agreement": {"margin": 0.03, "all methods": {"on_each_member's_sign": {"agree": 3, "disagree": 0}, "on_each_pair's_order": {"agree": 3, "disagree": 0}}, "RPBE against r²SCAN+rVV10": {"on_each_member's_sign": {"agree": 3, "disagree": 0}, "on_each_pair's_order": {"agree": 3, "disagree": 0}, "mean_difference": -0.163, "mean_absolute_difference_as_percent_of_the_mean_size": 13.6, "mean_absolute_difference_in_changes_between_members_as_percent_of_their_mean_size": 38.8}, "rev-vdW-DF2 against r²SCAN+rVV10": {"on_each_member's_sign": {"agree": 3, "disagree": 0}, "on_each_pair's_order": {"agree": 3, "disagree": 0}, "mean_difference": -0.243, "mean_absolute_difference_as_percent_of_the_mean_size": 20.2, "mean_absolute_difference_in_changes_between_members_as_percent_of_their_mean_size": 57.3}, "HSE06 against r²SCAN+rVV10": {"on_each_member's_sign": {"agree": 3, "disagree": 0}, "on_each_pair's_order": {"agree": 3, "disagree": 0}, "mean_difference": 0.0133, "mean_absolute_difference_as_percent_of_the_mean_size": 1.7, "mean_absolute_difference_in_changes_between_members_as_percent_of_their_mean_size": 5.8}}}, {"quantity": "the energy to take off SnX₄(g), in eV", "methods_and_checks": ["r²SCAN+rVV10. Each value is one local removal from the lowest structure that a search found, with ligands from within 5 Å. What stays behind was only relaxed, so a value is an upper bound, and can jump by several eV between members with the atom that was within reach and how well its hole heals. All the methods share those structures, so their agreement doesn't make such a jump a trend in etching. None has been checked against a measurement. RPBE, rev-vdW-DF2 and HSE06 are single points on the r²SCAN+rVV10 structures and lattice, and of those only rev-vdW-DF2 has dispersion. The cell keeps the untreated lattice, so a modified layer can be strained. Energies have no zero-point, thermal or spin–orbit terms, and none is a barrier."], "members": [{"member": "F", "note": "Bonds cut: 5 Sn–O and 4 Sn–F. It had 1 of its 4 ligands, and took 3 from other atoms.", "r²SCAN+rVV10": 7.64, "RPBE": 4.0, "rev-vdW-DF2": 6.19, "HSE06": 6.17}, {"member": "Cl", "note": "Bonds cut: 5 Sn–O and 4 Sn–Cl. It had 1 of its 4 ligands, and took 3 from other atoms.", "r²SCAN+rVV10": 6.23, "RPBE": 1.69, "rev-vdW-DF2": 4.89, "HSE06": 4.37}, {"member": "Br", "note": "Bonds cut: 5 Sn–O and 4 Sn–Br. It had 1 of its 4 ligands, and took 3 from other atoms. Its own record lists a doubt.", "r²SCAN+rVV10": 5.31, "RPBE": 0.44, "rev-vdW-DF2": 4.05, "HSE06": 3.26}], "agreement": {"margin": 0.03, "all methods": {"on_each_member's_sign": {"agree": 3, "disagree": 0}, "on_each_pair's_order": {"agree": 3, "disagree": 0}}, "RPBE against r²SCAN+rVV10": {"on_each_member's_sign": {"agree": 3, "disagree": 0}, "on_each_pair's_order": {"agree": 3, "disagree": 0}, "mean_difference": -4.35, "mean_absolute_difference_as_percent_of_the_mean_size": 68.0, "mean_absolute_difference_in_changes_between_members_as_percent_of_their_mean_size": 52.8}, "rev-vdW-DF2 against r²SCAN+rVV10": {"on_each_member's_sign": {"agree": 3, "disagree": 0}, "on_each_pair's_order": {"agree": 3, "disagree": 0}, "mean_difference": -1.35, "mean_absolute_difference_as_percent_of_the_mean_size": 21.1, "mean_absolute_difference_in_changes_between_members_as_percent_of_their_mean_size": 8.2}, "HSE06 against r²SCAN+rVV10": {"on_each_member's_sign": {"agree": 3, "disagree": 0}, "on_each_pair's_order": {"agree": 3, "disagree": 0}, "mean_difference": -1.79, "mean_absolute_difference_as_percent_of_the_mean_size": 28.1, "mean_absolute_difference_in_changes_between_members_as_percent_of_their_mean_size": 24.9}}}]}